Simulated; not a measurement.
{"material": "A monolayer of NbOCl₂, of NbOI₂'s type, at +4% strain along x (with y held), with 180° walls", "series": ["180° walls in a monolayer of NbOCl₂: the strain along x (with y held) changes"], "method": "Plane-wave PAW DFT in VASP, with static nuclei and no spin or spin–orbit coupling, for a free-standing layer. The layer's type of structure is assumed, and it may never have been made in that form. Stripes of the two polarities, with two uncharged walls along the first lattice vector, are relaxed in r²SCAN+rVV10, PBEsol and LDA, each on its own uniform layer's lattice, at 500 eV and 7×2 k-points in the wider cell. The starts aren't shaken, so a wall may be at a minimum or at the top of its barrier to motion, and no reconstruction was searched for. The FFT grids are set by hand, so that compared runs share them, and VASP warns wherever one is under its accurate size.", "definitions": "The layer has metal–oxygen chains along x, which halogens bridge along y, in a rectangular cell of 8 atoms. Its polar shift is the metals' along x, from midway between their oxygens. The pairing is the difference between the long and short metal–metal distances along y. A wall's energy is half the stripes' over the uniform layer's in the same cell, per length, and is negative if stripes are preferred. It's a lone wall's only where the stripes reach nearly the whole uniform shift. Its width is twice the uniform shift over the steepest gradient between rows, and so can't be much under their spacing.", "known_errors": ["These walls weren't checked against measurements. Their energy follows the depth of the polar well, which differs widely between the methods."], "walls that start within a pair of chains, in a period of 2 cells": {"energy_of_a_wall_meV_per_A": {"r²SCAN+rVV10": 2.38, "PBEsol": 2.23, "LDA": 1.56}, "share_of_the_uniform_shift_that_the_stripes_reach": {"r²SCAN+rVV10": 0.99, "PBEsol": 0.99, "LDA": 0.99}, "r²SCAN+rVV10": {"distance_between_walls_A": 6.7, "polar_shift_of_each_row_A": [-0.233, 0.233, 0.233, -0.233], "polar_shift_with_no_walls_A": 0.235}}, "walls that start within a pair of chains, in a period of 4 cells": {"energy_of_a_wall_meV_per_A": {"r²SCAN+rVV10": 2.4, "PBEsol": 2.25, "LDA": 1.58}, "width_A": {"r²SCAN+rVV10": 3.0, "PBEsol": 3.0, "LDA": 2.9}, "share_of_the_uniform_shift_that_the_stripes_reach": {"r²SCAN+rVV10": 1.0, "PBEsol": 1.0, "LDA": 1.0}, "r²SCAN+rVV10": {"distance_between_walls_A": 13.4, "polar_shift_of_each_row_A": [-0.233, 0.233, 0.235, 0.235, 0.233, -0.233, -0.235, -0.235], "polar_shift_with_no_walls_A": 0.235}}, "walls that start between two pairs of chains, in a period of 2 cells": {"energy_of_a_wall_meV_per_A": {"r²SCAN+rVV10": 0.07, "PBEsol": 0.92, "LDA": 0.8}, "share_of_the_uniform_shift_that_the_stripes_reach": {"r²SCAN+rVV10": 1.0, "PBEsol": 1.0, "LDA": 1.0}, "r²SCAN+rVV10": {"distance_between_walls_A": 6.7, "polar_shift_of_each_row_A": [-0.235, -0.235, 0.235, 0.235], "polar_shift_with_no_walls_A": 0.235}}, "walls that start between two pairs of chains, in a period of 4 cells": {"energy_of_a_wall_meV_per_A": {"r²SCAN+rVV10": 0.05, "PBEsol": 0.92, "LDA": 0.8}, "width_A": {"r²SCAN+rVV10": 3.7, "PBEsol": 3.7, "LDA": 3.7}, "share_of_the_uniform_shift_that_the_stripes_reach": {"r²SCAN+rVV10": 1.0, "PBEsol": 1.0, "LDA": 1.0}, "r²SCAN+rVV10": {"distance_between_walls_A": 13.4, "polar_shift_of_each_row_A": [-0.235, -0.235, 0.235, 0.235, 0.235, 0.235, -0.235, -0.235], "polar_shift_with_no_walls_A": 0.235}}, "lower_wall_in_the_wider_stripes": {"r²SCAN+rVV10": "between two pairs of chains", "PBEsol": "between two pairs of chains", "LDA": "between two pairs of chains"}, "methods_agree_on_its_energy's_sign": "too small to tell in some", "r²SCAN+rVV10_structure_of_the_wider_stripes_with_walls_between_two_pairs_of_chains": {"cell_A": [[4.0202, 0.0, 0.0], [0.0, 26.7207, 0.0], [0.0, 0.0, 18.0]], "fractional_positions": {"Nb": "0.9397 0.9452 0.5000; 0.9411 0.0549 0.5000; 0.0844 0.1951 0.5000; 0.0857 0.3048 0.5000; 0.0857 0.4452 0.5000; 0.0844 0.5549 0.5000; 0.9411 0.6951 0.5000; 0.9397 0.8048 0.5000", "O": "0.4983 0.9436 0.5000; 0.4996 0.0566 0.5000; 0.5258 0.1934 0.5000; 0.5272 0.3064 0.5000; 0.5272 0.4436 0.5000; 0.5258 0.5566 0.5000; 0.4996 0.6934 0.5000; 0.4983 0.8064 0.5000", "Cl": "0.9992 0.0000 0.6078; 0.9992 0.0000 0.3922; 0.0127 0.1250 0.5925; 0.0127 0.1250 0.4075; 0.0263 0.2500 0.6078; 0.0263 0.2500 0.3922; 0.0148 0.3750 0.5924; 0.0148 0.3750 0.4076; 0.0263 0.5000 0.6078; 0.0263 0.5000 0.3922; 0.0127 0.6250 0.5925; 0.0127 0.6250 0.4075; 0.9992 0.7500 0.6078; 0.9992 0.7500 0.3922; 0.0107 0.8750 0.5924; 0.0107 0.8750 0.4076"}}, "run_times": ["r²SCAN+rVV10 relaxation in VASP, 8 runs (8 to 16 atoms): 391 to 5,734 s each on 16 vCPUs (AMD EPYC, Intel Xeon).", "r²SCAN+rVV10 relaxation in VASP, 4 runs (8 to 32 atoms): 1,150 to 11,274 s each on 32 vCPUs (AMD EPYC, Intel Xeon).", "PBEsol relaxation in VASP, 7 runs (8 to 16 atoms): 182 to 1,081 s each on 16 vCPUs (AMD EPYC, Intel Xeon).", "PBEsol relaxation in VASP, 3 runs (32 atoms): 551 to 2,059 s each on 32 vCPUs (AMD EPYC).", "LDA relaxation in VASP, 7 runs (8 to 16 atoms): 283 to 910 s each on 16 vCPUs (AMD EPYC, Intel Xeon).", "LDA relaxation in VASP, 3 runs (32 atoms): 606 to 1,183 s each on 32 vCPUs (AMD EPYC)."]}